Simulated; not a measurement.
{"title": "Electromigration barriers: the Zr antisite with a vacancy in Zr2Si", "crystal": {"formula": "Zr2Si", "structure": "CuAl2 type", "space group": "I4/mcm (140)", "r²SCAN conventional cell's edges in Å, and its angles": [6.629, 6.629, 5.298, 90.0, 90.0, 90.0]}, "method": "Plane-wave PAW DFT in our DFT code, in a periodic cell of 96 sites, at the perfect crystal's lattice at 0 K, with no spin–orbit coupling or zero-point energy. The learned potential PET-MAD proposed the starting structures, and gives none of the values. Structures and vibrations are r²SCAN's, without spin, with 0.25 eV of Gaussian smearing and k-points about 0.24 Å⁻¹ apart. Energies are single points on an interpolated mesh that is three times as fine, extrapolated from 0.15 eV of smearing to none, each with a search for lower electronic and magnetic states at 0.34 Å⁻¹. PBEsol and RPBE take those structures, scaled to their own volumes of the crystal. The smooth cutoff's middle is 360 eV in r²SCAN and 360 eV in the others. Each energy is corrected to zero pressure, by r²SCAN's stress and bulk modulus.", "lab_check": "This method missed its lab check. The main method differed from the measured values of 12 energies of vacancies' formation and migration by 12% on average; 5 elements' activation energies of self-diffusion by 3% on average; 5 elements' diffusion coefficients at high temperatures by a factor of 6.9 on average (all too low); 7 tracers' activation energies in compounds by 27% on average (5 too high); and 4 tracers' diffusion coefficients in compounds by a factor of 110 on average (all too low). Those are in Al, Co, Cu, Mo, MoSi2, Ni2Si, Ni3Al, NiAl, TiAl and W, and we found no firm value for Ru, Rh or Ir. Only the compounds' tracers were outside our limits. Compounds were taken as exactly stoichiometric, though a slight excess of one element can move their energies by more than these misses.", "our_tests": "In r²SCAN, in five or six crystals of high symmetry, cells of over twice the size moved 24 single defects' formation energies by 2% on average (0.13 eV at most), and 10 vacancies' barriers by 2% (0.08 eV). One of those cells' 9 searches for an interstitial missed its lowest form, by 0.2 eV. Denser k-points moved such energies by under 1% on average, and prefactors by up to threefold. A second search, on another potential, repeated 20 of 20 defects' barriers, and VASP's single points differed on 13 by under 1% on average (0.04 eV at most). A search can still miss a lower form or route. ", "about": "As this defect travels it carries 2 Si atoms the other way and 1 Zr atom with it. A migration barrier is the highest saddle of the lowest route found on which the defect advances without end, over the lowest form that has the same atoms, which needn't lie on that route. How much it carries depends on its number too, so the activation energy adds its formation energy, with atoms taken from or given to the bulk. That is an effective energy at 300 °C, with the chemical potentials that the bulk's single defects set at the exact composition. Rates are from classical harmonic transition-state theory, with the forms in equilibrium with each other, and are poor for barriers under about 0.15 eV. All methods use r²SCAN's vibrations of all the free atoms, in which any mode under 1.0 THz counts as that, but for a saddle's unstable one. Diffusion is that of a walk on the listed hops. A hop with no prefactor of its own takes that of r²SCAN's limiting one, and a form with no vibrations of its own takes the entropy of r²SCAN's lowest. The walk's count of parallel paths can be threefold off. The temperatures stand for a working chip, an accelerated test and the hottest step in making its wiring, at zero pressure. The current's force isn't calculated here. Lengths are in Å, volumes in Å³, charges in e and moments in μB. Bader charges are rough, and are left out where the program found their basins unstable.", "search": {"about": "The potential tried hops of near atoms of either element into an empty site, and of two in a chain where one alone fell back. The defect had to stay within about 5 Å across, with at most three further misplaced atoms or empty sites. It sought no saddle over 7 eV. r²SCAN screened the likely hops by single points, and refined the lowest routes by climbing-image elastic bands.", "on the potential": {"forms": 39, "elastic bands": 99}, "in r²SCAN": {"single points": 13, "relaxations": 4, "elastic bands": 7}}, "effective formation energy of its lowest form, eV": {"r²SCAN": 5.37, "PBEsol": 4.91, "RPBE": 5.0, "spread": "0.46 eV, or 9% of their mean size"}, "binding energy of form 1 against its parts far apart (Si vacancy and Zr on Si's site), in eV, positive if bound": {"r²SCAN": 0.61, "PBEsol": 0.57, "RPBE": 0.49}, "supercell": [[0.0, 13.2574, 0.0], [-13.2574, 0.0, 0.0], [-6.6287, 6.6287, 10.5964]], "perfect crystal, in r²SCAN": {"Si": {}, "Zr": {}}, "forms, with energies over each method's lowest": [{"form": 1, "energy, eV": {"r²SCAN": 0.0, "PBEsol": 0.0, "RPBE": 0.0}, "in r²SCAN": {"parts": [{"part": "Si vacancy", "neighbours": {"Zr": "1 at 1.99, 4 at 2.77, 4 at 2.97", "Si": "1 at 2.69"}, "neighbours in the perfect cell": {"Si": "2 at 2.65", "Zr": "8 at 2.83"}}, {"part": "Zr on Si's site", "neighbours": {"Zr": "4 at 2.76, 4 at 3.18", "Si": "1 at 3.23"}}], "the parts' distances from each other, from an antisite's lattice site": [2.65], "other atoms far off any site, with that distance": [["Zr", 0.66]], "structure": {"elements, in order": "Si30Zr65", "positions": [[-13.2574, 13.2574, 1.3225], [-13.2574, 13.2574, 3.9751], [-9.9604, 3.3446, 4.0004], [-9.9364, 16.5701, 6.6123], [-6.6287, 6.6287, 1.3224], [-6.6287, 6.6286, 3.975], [-3.2843, 3.3317, 4.0004], [-16.5733, 16.5651, 6.6122], [-13.2574, 6.6286, 1.3259], [-13.2574, 6.6287, 3.9889], [-13.2574, 6.6287, 6.6373], [-13.2575, 6.6287, 9.3483], [-9.9733, 9.9257, 4.0004], [-9.9414, 9.9497, 6.6123], [-6.6288, 6.6287, 6.6277], [-6.6287, 6.6287, 9.2615], [-3.297, 9.9127, 4.0005], [-16.5785, 9.9447, 6.6122], [-16.5787, 9.9457, 9.2725], [-9.9708, 3.3462, 1.3017], [-13.2574, 13.2574, 6.6277], [-13.2574, 13.2574, 9.2615], [-9.9403, 9.95, 9.2725], [-3.2826, 3.342, 1.3019], [-6.6287, 13.2572, 6.6634], [-6.6288, 13.2574, 9.2334], [-16.5745, 16.5648, 9.2724], [-9.9749, 9.9154, 1.3018], [-9.9361, 16.569, 9.2725], [-3.2866, 9.9112, 1.3018], [-5.5765, 4.3731, -0.0066], [-4.3639, 1.0633, 0.018], [-5.5299, 2.4358, 2.6728], [-4.1927, 12.1583, 2.6731], [-12.2236, 4.3697, -0.0091], [-11.0019, 1.0522, -0.0066], [-12.2167, 2.274, 2.6477], [-11.0032, 12.1902, 2.6451], [-8.9028, 7.6693, 2.6477], [-7.6959, 4.3744, 2.6451], [-8.8987, 5.5913, 5.3017], [-7.6721, 15.4805, 5.2626], [-5.5656, 10.9924, 0.0178], [-4.3591, 7.6685, -0.0071], [-5.5615, 8.8828, 2.6451], [-4.3546, 5.5882, 2.6477], [-2.2602, 7.6654, 2.6528], [-14.294, 4.3684, 2.6529], [-15.5187, 5.5888, 5.3133], [-14.2948, 15.5274, 5.3017], [-12.2176, 10.9878, -0.0071], [-10.9985, 7.6624, -0.0091], [-12.2207, 8.8889, 2.6528], [-10.9971, 5.5921, 2.6529], [-12.22, 10.9874, 5.3018], [-10.9961, 7.6686, 5.3133], [-12.213, 8.8983, 7.9537], [-10.9878, 5.5843, 7.9537], [-9.0645, 14.3564, 2.6727], [-7.7278, 10.8215, 2.6729], [-8.8519, 12.214, 5.2624], [-7.6679, 8.9032, 5.2945], [-5.5853, 11.0342, 5.2624], [-4.3588, 7.666, 5.3018], [-5.5838, 8.9035, 7.9356], [-17.6119, 5.5802, 7.9526], [-2.2542, 14.3246, 2.6452], [-14.2981, 10.9833, 2.6478], [-15.5319, 12.2181, 5.2945], [-14.2972, 8.89, 5.3134], [-15.5323, 14.3023, 7.9356], [-14.3059, 10.9832, 7.9526], [-8.8983, 5.5889, -0.0072], [-7.6918, 2.2649, 0.018], [-12.2176, 4.3674, 5.3133], [-10.9829, 14.2967, 5.2945], [-12.2089, 15.5317, 7.9526], [-10.9826, 12.2125, 7.9356], [-8.9023, 14.3014, 7.9411], [-7.6727, 10.9837, 7.9411], [-2.259, 5.595, -0.009], [-1.0398, 2.2695, -0.0071], [-5.5896, 4.3542, 5.2946], [-4.4055, 14.3007, 5.2625], [-5.5847, 15.5309, 7.9409], [-17.6125, 12.2134, 7.9412], [-15.5271, 7.6731, 7.9535], [-14.3018, 17.6165, 7.9537], [-8.8935, 12.1942, 0.0179], [-7.681, 8.8842, -0.0067], [-8.903, 7.6772, 7.9527], [-7.6736, 17.6112, 7.9356], [-2.2556, 12.2052, -0.0066], [-1.0338, 8.8876, -0.0091], [-6.6285, 13.2574, 1.9816]]}}}, {"form": 2, "energy, eV": {"r²SCAN": 0.56, "PBEsol": 0.53, "RPBE": 0.46}, "in r²SCAN": {"parts": ["Si vacancy", "Zr on Si's site"], "the parts' distances from each other, from an antisite's lattice site": [4.69]}}, {"form": 3, "energy, eV": {"r²SCAN": 0.62, "PBEsol": 0.57, "RPBE": 0.5}, "in r²SCAN": {"parts": ["Si vacancy", "Zr on Si's site"], "the parts' distances from each other, from an antisite's lattice site": [5.38]}}, {"form": 4, "energy, eV": {"r²SCAN": 4.81, "PBEsol": 4.79, "RPBE": 4.46}, "in r²SCAN": {"parts": ["Si vacancy", "Si vacancy", "Zr on Si's site", {"part": "Si interstitial", "neighbours": {"Zr": "1 at 2.41, 1 at 2.46, 1 at 2.47, 1 at 2.57, 1 at 2.64, 1 at 2.67", "Si": "1 at 2.74"}}], "the parts' distances from each other, from an antisite's lattice site": [5.38, 2.65, 2.82, 4.69, 2.81, 2.84], "other atoms far off any site, with that distance": [["Zr", 0.81], ["Zr", 0.75]]}}], "hops, with energies likewise": [{"hop": 1, "from form": 3, "to form": 3, "moves": ["Zr goes 2.61 Å, from Si's site to Zr's site", "Zr goes 2.61 Å, from Zr's site to Si's site"], "saddle, eV": {"r²SCAN": 1.78, "PBEsol": 1.63, "RPBE": 1.63}}, {"hop": 2, "from form": 2, "to form": 2, "moves": ["Zr goes 2.69 Å along about ⟨1-22⟩, from Si's site to Zr's site", "Zr goes 2.69 Å along about ⟨-212⟩, from Zr's site to Si's site"], "saddle, eV": {"r²SCAN": 1.8, "PBEsol": 1.66, "RPBE": 1.64}}, {"hop": 3, "from form": 3, "to form": 2, "moves": ["Si goes 2.79 Å along about ⟨001⟩, from Si's site to Si's site"], "saddle, eV": {"r²SCAN": 2.26, "PBEsol": 2.23, "RPBE": 2.06}, "r²SCAN Vineyard prefactor from form 1, THz": 61.0}, {"hop": 4, "from form": 1, "to form": 1, "moves": ["Zr goes 2.75 Å, from Zr's site to Si's site", "Zr goes 2.75 Å, from Si's site to Zr's site"], "saddle, eV": {"r²SCAN": 3.52, "PBEsol": 3.25, "RPBE": 3.33}}, {"hop": 5, "from form": 1, "to form": 4, "moves": ["Si goes 2.86 Å, from Si's site to off the sites"], "saddle, eV": {"r²SCAN": 5.29, "PBEsol": 5.19, "RPBE": 4.94}, "r²SCAN Vineyard prefactor from form 1, THz": 150.0}, {"hop": 6, "from form": 2, "to form": 4, "moves": ["Si goes 2.84 Å, from Si's site to off the sites"], "saddle, eV": {"r²SCAN": 5.27, "PBEsol": 5.22, "RPBE": 4.85}, "r²SCAN Vineyard prefactor from form 1, THz": 120.0}], "directions": {"in the basal plane": {"the hops in one period of r²SCAN's route, each in some orientation and sense": [5, 6, 2, 6, 5, 4], "limiting hop": {"r²SCAN": 5, "PBEsol": 6, "RPBE": 5}, "migration barrier, eV": {"r²SCAN": 5.29, "PBEsol": 5.22, "RPBE": 4.94, "spread": "0.35 eV, or 7% of their mean size"}, "activation energy, with its formation, eV": {"r²SCAN": 10.67, "PBEsol": 10.14, "RPBE": 9.94, "spread": "0.73 eV, or 7% of their mean size"}, "r²SCAN migration volume": 13.2, "rates": {"r²SCAN unstable mode, i THz": 4.5, "r²SCAN Vineyard prefactor from form 1, in the fixed cell, THz": 150.0, "prefactor with thermal expansion, as used, THz": 3000.0, "prefactor in a method with another limiting hop or lowest form, from r²SCAN's vibrations of those, with thermal expansion, as used, THz": {"PBEsol": 5300.0}, "log10 of the passages over one such saddle each way, per second, over the number of defects in the lowest form": {"100 °C": {"r²SCAN": -56.0, "PBEsol": -54.8, "RPBE": -51.3, "spread": 4.7}, "300 °C": {"r²SCAN": -31.1, "PBEsol": -30.2, "RPBE": -28.0, "spread": 3.1}, "400 °C": {"r²SCAN": -24.2, "PBEsol": -23.4, "RPBE": -21.5, "spread": 2.7}}}, "log10 of the defect's own diffusion coefficient at 300 °C, in cm²/s": {"r²SCAN": -46.2, "PBEsol": -45.5, "RPBE": -43.0}, "limiting saddle, in r²SCAN": {"moving atoms": [{"element": "Si", "off the straight line": 0.05, "neighbours": {"Si": "1 at 2.40", "Zr": "1 at 2.42, 1 at 2.44, 1 at 2.58, 1 at 2.93, 1 at 2.95"}}], "structure": {"elements, in order": "Si30Zr65", "positions": [[-13.28, 13.2583, 1.2902], [-13.3038, 13.2503, 4.0081], [-9.9242, 3.2906, 3.9908], [-9.9045, 16.5464, 6.5922], [-6.575, 6.7431, 1.2318], [-6.5588, 6.7668, 4.0955], [-3.2857, 3.3478, 3.9871], [-16.5779, 16.5622, 6.6042], [-13.2409, 6.6138, 1.3246], [-13.2485, 6.6113, 3.977], [-13.2545, 6.6091, 6.6303], [-13.261, 6.6043, 9.3251], [-9.9731, 9.8761, 4.036], [-9.9626, 9.9163, 6.646], [-6.6096, 6.6631, 6.6444], [-6.6188, 6.636, 9.2842], [-3.3057, 9.9482, 3.9901], [-16.5762, 9.9643, 6.6379], [-16.5794, 9.9575, 9.2507], [-8.4625, 2.5516, 2.2433], [-13.2826, 13.2582, 6.6266], [-13.2541, 13.2927, 9.2653], [-9.9385, 9.9435, 9.281], [-3.2741, 3.3584, 1.2998], [-6.6397, 13.2627, 6.6606], [-6.6255, 13.2584, 9.2391], [-16.5932, 16.5418, 9.2554], [-9.9795, 9.8695, 1.2808], [-9.9351, 16.5851, 9.2612], [-3.2932, 9.9407, 1.3026], [-5.5484, 4.4255, -0.0114], [-4.3956, 1.065, 0.0336], [-5.5416, 2.5411, 2.6328], [-4.2361, 12.2015, 2.6412], [-12.2043, 4.3728, -0.0272], [-10.972, 1.0654, -0.0078], [-12.2116, 2.2162, 2.6749], [-11.2161, 11.9727, 2.6594], [-8.8878, 7.6683, 2.6564], [-7.5285, 4.7569, 2.7283], [-8.8716, 5.6041, 5.3207], [-7.6735, 15.4216, 5.1539], [-5.5728, 11.0269, 0.028], [-4.3294, 7.7051, -0.0249], [-5.5538, 8.9369, 2.6465], [-4.3349, 5.6451, 2.6531], [-2.2468, 7.6867, 2.6476], [-14.2685, 4.3482, 2.6447], [-15.5096, 5.5872, 5.3047], [-14.3015, 15.5251, 5.2839], [-12.2407, 10.9596, -0.0304], [-10.9811, 7.6227, -0.019], [-12.2214, 8.8606, 2.6528], [-10.9792, 5.566, 2.6584], [-12.246, 10.9563, 5.3431], [-10.9961, 7.6356, 5.312], [-12.2135, 8.8803, 7.9503], [-10.9788, 5.5724, 7.937], [-9.4449, 13.667, 2.7962], [-7.7439, 10.8142, 2.665], [-8.8717, 12.143, 5.3641], [-7.6681, 8.9427, 5.3344], [-5.5777, 11.0611, 5.263], [-4.3185, 7.7108, 5.324], [-5.5736, 8.9102, 7.9602], [-17.6139, 5.5834, 7.9663], [-2.263, 14.3339, 2.6406], [-14.3193, 10.9823, 2.645], [-15.563, 12.2329, 5.2947], [-14.3106, 8.8793, 5.2941], [-15.5354, 14.3008, 7.9381], [-14.2994, 11.0055, 7.9458], [-8.8582, 5.5524, -0.0143], [-7.6301, 2.3062, -0.1861], [-12.1995, 4.3525, 5.2872], [-11.0216, 14.258, 5.3549], [-12.2035, 15.5426, 7.9415], [-10.9916, 12.2105, 7.9374], [-8.8991, 14.3058, 7.9458], [-7.6705, 10.9824, 7.9604], [-2.2484, 5.6009, -0.0064], [-1.0208, 2.2823, 0.0062], [-5.582, 4.3858, 5.2969], [-4.4351, 14.3264, 5.2363], [-5.5906, 15.5246, 7.9318], [-17.6185, 12.2278, 7.9387], [-15.5283, 7.6648, 7.9414], [-14.3081, 17.6086, 7.9386], [-8.9194, 12.1416, -0.0132], [-7.6853, 8.9242, -0.0279], [-8.8968, 7.6748, 7.9694], [-7.6667, 17.6195, 7.9375], [-2.2711, 12.2203, -0.0148], [-1.0459, 8.878, -0.0158], [-6.7974, 13.404, 2.0881]]}}}, "along c": {"the hops in one period of r²SCAN's route, each in some orientation and sense": [3, 3, 1, 3, 3, 1], "limiting hop": {"r²SCAN": 3, "PBEsol": 3, "RPBE": 3}, "migration barrier, eV": {"r²SCAN": 2.26, "PBEsol": 2.23, "RPBE": 2.06, "spread": "0.20 eV, or 9% of their mean size"}, "form 1 isn't on this route, whose barrier from its own lowest form is, in eV": {"r²SCAN": 1.7, "PBEsol": 1.7, "RPBE": 1.6}, "activation energy, with its formation, eV": {"r²SCAN": 7.64, "PBEsol": 7.14, "RPBE": 7.06, "spread": "0.58 eV, or 8% of their mean size"}, "r²SCAN migration volume": 6.6, "rates": {"r²SCAN unstable mode, i THz": 5.5, "r²SCAN Vineyard prefactor from form 1, in the fixed cell, THz": 61.0, "prefactor with thermal expansion, as used, THz": 270.0, "log10 of the passages over one such saddle each way, per second, over the number of defects in the lowest form": {"100 °C": {"r²SCAN": -16.2, "PBEsol": -15.7, "RPBE": -13.4, "spread": 2.8}, "300 °C": {"r²SCAN": -5.5, "PBEsol": -5.2, "RPBE": -3.7, "spread": 1.8}, "400 °C": {"r²SCAN": -2.5, "PBEsol": -2.3, "RPBE": -1.0, "spread": 1.5}}}, "log10 of the defect's own diffusion coefficient at 300 °C, in cm²/s": {"r²SCAN": -20.6, "PBEsol": -20.3, "RPBE": -18.8}, "limiting saddle, in r²SCAN": {"moving atoms": [{"element": "Si", "off the straight line": 0.02, "neighbours": {"Zr": "4 at 2.65"}}], "structure": {"elements, in order": "Si30Zr65", "positions": [[-6.6118, 13.2243, 4.051], [-13.2769, 13.2323, 1.3062], [-13.2801, 13.235, 3.993], [-9.9386, 16.5669, 6.6406], [-6.6135, 6.6584, 1.3046], [-6.6138, 6.6593, 3.9929], [-3.2863, 3.3234, 4.0013], [-16.5688, 16.5717, 6.6273], [-13.278, 6.6433, 1.3058], [-13.279, 6.6416, 3.9876], [-13.2546, 6.6244, 6.5979], [-13.281, 6.6359, 9.2005], [-9.9681, 9.937, 3.9981], [-9.9516, 9.9436, 6.6297], [-6.6367, 6.6239, 6.6029], [-6.6308, 6.6279, 9.2859], [-3.3079, 9.9165, 4.0002], [-16.5785, 9.941, 6.6478], [-16.6003, 9.948, 9.2286], [-9.9409, 3.3244, 2.665], [-13.2606, 13.2606, 6.6111], [-13.2656, 13.2547, 9.2895], [-9.9395, 9.9685, 9.2504], [-3.3023, 3.329, 1.317], [-6.6322, 13.2585, 6.6231], [-6.6241, 13.2528, 9.2882], [-16.574, 16.5604, 9.2588], [-9.9566, 9.9393, 1.3177], [-9.9266, 16.5702, 9.2243], [-3.3037, 9.9301, 1.317], [-5.5897, 4.3538, 0.0113], [-4.2959, 1.0884, -0.0867], [-5.5183, 2.3249, 2.7299], [-4.2935, 12.1544, 2.7293], [-12.1737, 4.3559, 0.0351], [-10.9998, 1.0846, 0.0238], [-12.3476, 2.2112, 2.6497], [-11.0272, 12.1799, 2.6548], [-8.8791, 7.7036, 2.6507], [-7.5282, 4.4295, 2.6501], [-8.9, 5.5478, 5.2636], [-7.708, 15.537, 5.2887], [-5.541, 10.9514, -0.065], [-4.3575, 7.6904, -0.0105], [-5.5733, 8.9078, 2.6491], [-4.3563, 5.5875, 2.6496], [-2.273, 7.6721, 2.6452], [-14.3164, 4.3803, 2.6465], [-15.5245, 5.5901, 5.2988], [-14.2855, 15.5367, 5.2973], [-12.2139, 10.9853, -0.0078], [-10.9787, 7.6635, 0.0048], [-12.2245, 8.9008, 2.6466], [-11.0356, 5.7357, 2.6454], [-12.2246, 10.9857, 5.308], [-10.9832, 7.6596, 5.2874], [-12.2227, 8.9116, 7.9397], [-10.9762, 5.5864, 7.9174], [-8.8713, 14.1485, 2.7104], [-7.7232, 10.9613, 2.7167], [-8.9358, 12.2164, 5.3285], [-7.6829, 8.9019, 5.3047], [-5.5767, 10.9623, 5.3273], [-4.3577, 7.6757, 5.3084], [-5.6012, 8.8879, 7.9479], [-17.6278, 5.5844, 7.9544], [-2.269, 14.3075, 2.6463], [-14.3144, 10.9805, 2.6505], [-15.5344, 12.1972, 5.3087], [-14.3102, 8.897, 5.3029], [-15.522, 14.2948, 7.9554], [-14.3086, 10.9962, 7.9507], [-8.9048, 5.5425, 0.0289], [-7.7799, 2.3304, -0.0434], [-12.1695, 4.358, 5.2563], [-10.9967, 14.3363, 5.2775], [-12.213, 15.5199, 7.9442], [-11.0012, 12.2265, 7.9386], [-8.8893, 14.2924, 7.9487], [-7.666, 10.9971, 7.9623], [-2.2698, 5.5924, -0.0036], [-1.0411, 2.2776, 0.0031], [-5.5838, 4.3526, 5.2922], [-4.3442, 14.3036, 5.3199], [-5.5906, 15.5161, 7.9466], [-17.6264, 12.2226, 7.9567], [-15.5519, 7.6696, 7.9229], [-14.2967, 17.6032, 7.9173], [-8.9388, 12.1985, -0.039], [-7.6817, 8.8994, -0.0013], [-8.8908, 7.6752, 7.9389], [-7.6622, 17.6196, 7.9345], [-2.2681, 12.1946, -0.0066], [-1.0511, 8.9004, -0.0089], [-6.5338, 13.2962, 1.3082]]}}}}, "for reference, copper's vacancy, calculated alike": {"migration barrier, eV": {"r²SCAN": 0.81, "PBEsol": 0.82, "RPBE": 0.69}, "activation energy, with its formation, eV": {"r²SCAN": 1.96, "PBEsol": 2.07, "RPBE": 1.68}}, "doubts": ["Some of these results are doubtful; see the notes after them."], "notes_on_the_results": {"doubts": ["The potential's search left paths untried or unsettled that might be lower in the basal plane."]}, "run_times": ["r²SCAN relaxation of the crystal, and its stresses in each functional, in our DFT code (6 atoms): 81 s on 16 vCPUs (AMD EPYC).", "r²SCAN relaxation in our DFT code, 5 runs (95 to 96 atoms): 6 to 10 s each on one H200.", "r²SCAN single point, with a search for lower electronic states, in our DFT code, 11 runs (95 to 96 atoms): 17 to 25 s each on one H200.", "PBEsol single point, with a search for lower electronic states, in our DFT code, 11 runs (95 to 96 atoms): 12 to 18 s each on one H200.", "RPBE single point, with a search for lower electronic states, in our DFT code, 11 runs (95 to 96 atoms): 13 to 19 s each on one H200.", "r²SCAN vibrations in our DFT code, 6 runs (95 to 96 atoms): 10 to 509 s each on one H200.", "search for forms and paths on a learned potential (95 atoms): 920 s on 16 vCPUs (AMD EPYC).", "r²SCAN single points on proposed structures in our DFT code, 3 runs (95 atoms): 10 to 12 s each on one H200.", "r²SCAN climbing-image elastic band in our DFT code, 7 runs (95 atoms): 19 to 32 s each on one H200."]}